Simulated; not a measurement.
{"formula": "GaAlP2", "space_group": "R3m", "property": "dielectric response", "method": {"name": "r²SCAN perturbation theory, at 0 K", "program": "dft", "known_error": "In our tests against measurements, in r²SCAN, electronic permittivities of main-group and closed-shell compounds were typically 4% too high (65 crystals), and static ones under 20 were 4% off (85, mostly measured at room temperature)."}, "notes": ["The indices and the reflectance, at normal incidence, hold well below the gap and above the vibrations, and the polarisability is by Clausius and Mossotti's relation. A single permittivity is a mean over directions, and the single index and the reflectance follow from the mean electronic permittivity. The principal indices are listed lowest first, and the birefringence is their spread.", "Tensors have x along a and y in the plane of a and b, and a Born tensor is that of the atom at its site's listed position, with a row for each direction of the field. An element's sites are numbered in the structure's order.", "The listed frequencies are harmonic, at Γ and transverse, with each degenerate set given once. Stability away from Γ wasn't calculated.", "The static permittivity is for a cell that keeps its shape, so it leaves out any part from a piezoelectric strain.", "The remaining notes are on the crystal's structure and ground state.", "The gap in r²SCAN is typically 20 to 30% too narrow, by our tests."], "caution": "Some of these results are doubtful; see the notes after them.", "structure": {"cell": {"a": 3.866, "c": 18.936}, "sites": [["Ga", "3a", 0, 0, 0], ["Al", "3a", 0, 0, 0.4997], ["P", "3a", 0, 0, 0.125], ["P", "3a", 0, 0, 0.6249]], "relaxed_in": "r²SCAN", "starting_structure": "a guess, made by putting other elements into another crystal's structure, and relaxing or resizing it with learned potentials"}, "values": {"static_permittivity": 10.5, "electronic_permittivity": 8.34, "ionic_permittivity": 2.12, "refractive_index": 2.89, "principal_refractive_indices": [2.879, 2.892, 2.892], "birefringence": 0.013, "reflectance_below_the_gap": 0.236, "electronic_polarisability_Å3_per_formula_unit": 13.8, "static_permittivity_tensor": [[10.5, 0, 0], [0, 10.5, 0], [0, 0, 10.4]], "electronic_permittivity_tensor": [[8.36, 0, 0], [0, 8.36, 0], [0, 0, 8.29]], "born_charges_e": [{"site": "Ga", "mean": 2.19, "tensor": [[2.22, 0, 0], [0, 2.22, 0], [0, 0, 2.12]]}, {"site": "Al", "mean": 2.23, "tensor": [[2.18, 0, 0], [0, 2.18, 0], [0, 0, 2.32]]}, {"site": "P1", "mean": -2.23, "tensor": [[-2.2, 0, 0], [0, -2.2, 0], [0, 0, -2.29]]}, {"site": "P2", "mean": -2.18, "tensor": [[-2.2, 0, 0], [0, -2.2, 0], [0, 0, -2.15]]}], "infrared_active_frequencies_cm-1": [99, 283, 351, 363, 432, 442], "permittivity_that_each_adds": [0.02, 0.12, 0.64, 0.09, 0.52, 0.75], "other_optical_frequencies_cm-1": [], "highest_polar_longitudinal_frequency_cm-1": 475}, "ground_state": {"method": "r²SCAN", "program": "dft", "energy_above_hull_meV_per_atom": 3, "magnetic_order": "none"}, "notes_on_the_results": {"notes": ["The k-mesh may be coarse for the vibrations. It wasn't refined further, since a small error in their forces would change the static permittivity by under 4%.", "Of the 2.12 that the ions add to the mean permittivity, 0.75 comes from the vibration at 442 cm⁻¹ (kinetic energy 53% Al and 47% P), 0.64 from that at 351 cm⁻¹ (72% P and 28% Ga) and 0.52 from that at 432 cm⁻¹ (58% Al and 41% P). The lowest vibration that adds 0.1 or more is at 283 cm⁻¹ (53% Ga, 24% Al and 23% P), and adds 0.12. The polar vibrations' mean frequency, weighted by what each adds and taken over inverse squares, is 389 cm⁻¹. That leaves out those under 283 cm⁻¹, which together add only 0.02.", "The lowest optical vibration's kinetic energy is 42% P, 30% Al and 28% Ga, and the highest one's 53% Al and 47% P."]}, "run_times": {"this_property": ["r²SCAN DFPT Γ-point phonons, permittivity and Born charges with their ground state (4 atoms, 196 k-points, 196-point k-mesh for the density and further k-points of its own for the field's response): 23 s on 4 vCPUs (AMD EPYC)."]}}